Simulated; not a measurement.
{"title": "Ordered monolayers of R–COOH (R = undecyl) on bare α-Al₂O₃(0001)", "method": "Plane-wave PAW DFT in VASP 6.6.1, at 0 K with no vibrations. rev-vdW-DF2 relaxed the structures, and r²SCAN+rVV10, optB88-vdW and BEEF-vdW are single points on those. The three vdW-DFs use VASP's recommended PAW datasets at 500 eV, and r²SCAN+rVV10 harder ones at 600 eV. The single points have real-space projectors, a dipole correction and on a metal a finer mesh of k-points than the relaxations. Smearing is Gaussian, of 0.15 eV on a metal and otherwise 0.03, and energies are extrapolated to none. At each density, rigid molecules with extended chains were packed from random starts, the learned potential PET-MAD-S with D3 relaxed and varied the best of those, and DFT relaxed the lowest few. The free molecule is the lowest of up to four conformers, with its chain extended. A second search on the potential began from the lowest arrangements of the heads and their protons that it had found with ethyl tails. Where a layer seemed to lie too high it had a further start, which was built from a like layer with another tail or on a like face, or came from a longer search on the potential.", "known_errors": "This kind of calculation missed our marks against measured monolayers, each of which was compared at its measured density, or else at the one with the lowest energy per molecule. For 33 layers the change of work function was off by 0.5 to 0.6 eV (69 to 87%, by the functional), mostly too negative, which is about as poor as guessing one value. Only 8 of those were measured from a clean face, and there rev-vdW-DF2 was off by 0.4 eV (56%). The tilts of 22 were off by 23° (109%), mostly too large. The thicknesses of 13 were off by 18%, and the densities of 18 by 19%, both mostly too small. The energies are unchecked. A second, harder search of 55 random layers found a packing over 0.1 eV lower for 3 of them, by up to 0.3 eV (16%). It moved their changes of work function, which depend strongly on the packing, by about 0.14 eV (12%) on average, and by up to 1.6 eV. Finer k-points moved 16 layers' energies by at most 0.02 eV (0.3% on average). The layer is a perfect crystal with at most three molecules in its cell, on a flat face. So small a cell can space the heads unevenly, which overstates a layer's crowding. A real layer has disordered chains, domains and pinholes, and may rebuild the face, as thiolates do on Cu, Ag and Au by binding adatoms. The search started from the stated form of the head, with acidic protons free to move, so another form may be lower. No barrier to forming the layer, or to its falling apart, was calculated. The energies leave out the entropy that a gas loses on binding, and any solvent, so they don't by themselves say which density forms. ", "face": {"name": "bare α-Al₂O₃(0001)", "made": "The slab was cut from the bulk crystal, with 4 Al–O₃–Al layers, of which the lowest is held. Its back is bare and relaxed. It keeps the lattice constants of r²SCAN+rVV10, and was relaxed again in each layer's own cell."}, "molecule": {"formula": "C₁₂H₂₄O₂", "smiles": "OC(=O)CCCCCCCCCCC", "R": "undecyl"}, "equation": "R–COOH → RCOO* + H*", "notation": "* marks what is on the face, and a negative energy is downhill from the clean face and the gas. The H* is on one of the face's anions. A tilt is from the face's normal, and the thickness runs from the clean face's highest atom to each molecule's highest, both other than H, and is averaged over the cell's molecules. The change of work function is that of the vacuum level over the face, against that under the slab. It leaves out band bending.", "layers": [{"molecules_per_nm²": 5.11, "area_per_molecule_Å²": 19.6, "molecules_in_the_cell": 1, "k_points": "4×4", "energy_of_the_equation_per_molecule_eV": {"rev-vdW-DF2": -2.97, "r²SCAN+rVV10": -3.12, "optB88-vdW": -3.49, "BEEF-vdW": -2.48}, "energy_per_area_in_rev-vdW-DF2_eV_per_nm²": -15.2, "change_of_work_function_eV": {"rev-vdW-DF2": -0.39, "r²SCAN+rVV10": -0.32, "optB88-vdW": -0.38, "BEEF-vdW": -0.26}, "tilt_of_each_tail_degrees": [31], "thickness_Å": 15.1, "gauche_bonds_within_the_cell's_tails": 0, "each_molecule's_bonds_to_the_face_Å": ["O–Al 1.79"], "packings_relaxed_with_the_potential": 226, "DFT's_other_packings_above_it_eV_per_molecule": [0.07, 0.08]}, {"molecules_per_nm²": 3.41, "area_per_molecule_Å²": 29.3, "molecules_in_the_cell": 2, "k_points": "2×4", "energy_of_the_equation_per_molecule_eV": {"rev-vdW-DF2": -3.12, "r²SCAN+rVV10": -3.21, "optB88-vdW": -3.62, "BEEF-vdW": -2.86}, "energy_per_area_in_rev-vdW-DF2_eV_per_nm²": -10.6, "change_of_work_function_eV": {"rev-vdW-DF2": -0.92, "r²SCAN+rVV10": -0.89, "optB88-vdW": -0.91, "BEEF-vdW": -0.84}, "tilt_of_each_tail_degrees": [54, 54], "thickness_Å": 11.5, "gauche_bonds_within_the_cell's_tails": 0, "each_molecule's_bonds_to_the_face_Å": ["O–Al 1.86, O–Al 1.86", "O–Al 1.81"], "packings_relaxed_with_the_potential": 476, "DFT's_other_packings_above_it_eV_per_molecule": [0.07, 0.18]}, {"molecules_per_nm²": 2.56, "area_per_molecule_Å²": 39.1, "molecules_in_the_cell": 1, "k_points": "2×4", "energy_of_the_equation_per_molecule_eV": {"rev-vdW-DF2": -3.05, "r²SCAN+rVV10": -3.07, "optB88-vdW": -3.55, "BEEF-vdW": -2.87}, "energy_per_area_in_rev-vdW-DF2_eV_per_nm²": -7.8, "change_of_work_function_eV": {"rev-vdW-DF2": -0.89, "r²SCAN+rVV10": -0.89, "optB88-vdW": -0.9, "BEEF-vdW": -0.86}, "tilt_of_each_tail_degrees": [61], "thickness_Å": 9.6, "gauche_bonds_within_the_cell's_tails": 0, "each_molecule's_bonds_to_the_face_Å": ["O–Al 1.87, O–Al 1.89"], "packings_relaxed_with_the_potential": 240, "DFT's_other_packings_above_it_eV_per_molecule": [0.17, 0.18, 0.26]}], "between_the_densities": {"molecules_per_nm²_with_the_lowest_energy_per_molecule": {"rev-vdW-DF2": 3.41, "r²SCAN+rVV10": 3.41, "optB88-vdW": 3.41, "BEEF-vdW": 2.56}, "one_density_is_within_0.05_eV_of_the_lowest_in_every_method": true, "energy_of_each_added_molecule_eV": {"from 2.56 to 3.41 per nm²": {"rev-vdW-DF2": -3.3, "r²SCAN+rVV10": -3.7, "optB88-vdW": -3.8, "BEEF-vdW": -2.8}, "from 3.41 to 5.11 per nm²": {"rev-vdW-DF2": -2.7, "r²SCAN+rVV10": -2.9, "optB88-vdW": -3.2, "BEEF-vdW": -1.7}}, "note": "An added molecule's energy is a small difference between two layers, which magnifies their errors several times."}, "structure_of_one_layer": {"molecules_per_nm²": 5.11, "cell_Å": [[4.491, -1.556, 0.0], [-0.898, 4.668, 0.0], [0.0, 0.0, 42.0]], "atoms_Å": ["Al 0.00 0.00 1.00 held", "O 2.92 -0.97 1.14 held", "O 3.87 1.45 1.14 held", "O 1.30 1.07 1.14 held", "Al 0.90 2.59 2.00 held", "Al 2.70 0.52 2.30", "O 0.62 4.05 3.31", "O -0.21 1.62 3.29", "O 2.29 2.11 3.30", "Al -0.00 0.00 4.18", "Al 0.90 2.59 4.64", "O -0.63 3.19 5.49", "O 1.09 0.96 5.52", "O 2.23 3.60 5.51", "Al 2.67 0.51 6.44", "Al 0.04 -0.07 6.78", "O 2.49 1.96 7.64", "O 1.58 -0.49 7.60", "O 4.15 -0.06 7.83", "Al 1.02 2.60 8.28", "O 1.87 -1.94 10.06", "C 2.20 -0.81 10.64", "O 2.98 0.02 10.13", "C 1.54 -0.54 11.96", "C 2.22 0.55 12.78", "C 1.57 0.79 14.14", "C 2.29 1.86 14.96", "C 1.68 2.11 16.33", "C 2.42 3.17 17.13", "C 1.84 3.42 18.52", "C 2.60 4.48 19.31", "C 2.03 4.73 20.71", "C 2.81 5.79 21.49", "C 2.27 6.01 22.91", "H 1.46 -1.49 12.52", "H 0.49 -0.25 11.73", "H 2.23 1.48 12.19", "H 3.28 0.28 12.92", "H 0.51 1.08 14.01", "H 1.55 -0.16 14.71", "H 3.35 1.57 15.08", "H 2.31 2.80 14.39", "H 1.66 1.16 16.91", "H 0.62 2.41 16.22", "H 3.48 2.87 17.23", "H 2.43 4.12 16.56", "H 0.78 3.72 18.43", "H 1.84 2.47 19.10", "H 2.59 5.43 18.74", "H 3.66 4.19 19.39", "H 2.03 3.78 21.28", "H 0.97 5.04 20.63", "H 2.79 6.74 20.94", "H 3.87 5.49 21.54", "H 2.32 5.08 23.50", "H 2.84 6.78 23.45", "H 1.21 6.33 22.89", "H 3.60 -0.13 8.71"]}, "run_times": ["rev-vdW-DF2 relaxation of a molecule in VASP, with the learned potential PET-MAD-S choosing the steps, 2 runs (38 atoms): 547 to 549 s each on 32 vCPUs (AMD EPYC).", "single points of a molecule in VASP, in rev-vdW-DF2, optB88-vdW, BEEF-vdW (38 atoms): 533 s on 32 vCPUs (AMD EPYC).", "single points of a molecule in VASP, in r²SCAN+rVV10 (38 atoms): 637 s on 32 vCPUs (AMD EPYC).", "search over packings with the learned potential PET-MAD-S and D3, 12 runs (31 to 78 atoms): 130 to 643 s each on 16 vCPUs (AMD EPYC, Intel Xeon).", "rev-vdW-DF2 relaxation in VASP, with the learned potential PET-MAD-S choosing the steps, 13 runs (58 to 136 atoms): 522 to 1,501 s each on 32 vCPUs (AMD EPYC).", "rev-vdW-DF2 relaxation in VASP, with the learned potential PET-MAD-S choosing the steps, 4 runs (20 to 40 atoms): 443 to 859 s each on 16 vCPUs (AMD EPYC).", "single points in VASP, in rev-vdW-DF2, optB88-vdW, BEEF-vdW, 4 runs (58 to 136 atoms): 389 to 1,379 s each on 32 vCPUs (AMD EPYC).", "single points in VASP, in r²SCAN+rVV10, 6 runs (20 to 136 atoms): 375 to 2,083 s each on 32 vCPUs (AMD EPYC, Intel Xeon).", "single points in VASP, in rev-vdW-DF2, with spin, 3 runs (58 to 136 atoms): 355 to 1,358 s each on 32 vCPUs (AMD EPYC).", "single points in VASP, in rev-vdW-DF2, optB88-vdW, BEEF-vdW, 2 runs (20 to 40 atoms): 427 to 728 s each on 16 vCPUs (AMD EPYC).", "search over packings with the learned potential PET-MAD-S and D3, 6 runs (82 to 136 atoms): 784 to 1,290 s each on 32 vCPUs (AMD EPYC, Intel Xeon)."]}